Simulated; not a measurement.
{"formula": "TiNbMn", "space_group": "I4mm", "property": "orbital make-up of the electronic states", "method": {"name": "r²SCAN, with Löwdin's projections of the states", "program": "our DFT code", "known_error": "In our tests on 61 crystals, our DFT code and VASP agreed within 0.05 eV on a centre and 1 point on a share nine times in ten, but another choice of orbitals often changes a share by 10 to 60% of itself, and typically moves a centre by 0.1 eV, or by 0.3 for an early metal's d and 0.7 for a metal's p."}, "notes": ["Our DFT code projects the states on free atoms' orbitals, made orthogonal by Löwdin's method, and our own script averages over energy, so counts and shares are approximate.", "A shell's centre is the mean energy of the middle 80% of its filled states, over all its element's atoms, and its marks are the means around their 10% and 90% points. Its count includes its share of the bonds, so a formally empty shell has one too.", "Energies are from the Fermi level, and states are counted down to −12 eV, or −17 for Ti 3d and Nb 4d. A shell may have gaps between its marks, so its centre is a mean and needn't be a level. Weight in a distant band can pull a mark far out, and the centre too.", "Densities of states are of both spins, and are converged to about 5%, except beside narrow peaks and in dips. Those at the Fermi level are averaged over about 0.1 eV, so beside a steep edge they take in its tail.", "The rest of the states lies in shells that aren't named, such as most elements' outer s, or in no orbital, as between the atoms. Most metals' empty p shells aren't projected on, so their neighbours' counts and shares take in part of that weight."], "values": {"filled_shells": {"Ti 3d": {"electrons_per_atom": 2.9, "centre_eV": -1.56, "lower_mark_eV": -3.2, "upper_mark_eV": -0.4}, "Nb 4d": {"electrons_per_atom": 4.4, "centre_eV": -2.09, "lower_mark_eV": -3.6, "upper_mark_eV": -0.5}, "Mn 3d": {"electrons_per_atom": 6.0, "centre_eV": -1.55, "lower_mark_eV": -3.0, "upper_mark_eV": -0.5}}, "states_at_the_fermi_level_per_eV_per_atom": 0.94, "mean_states_per_eV_per_atom_in_ranges_from_the_fermi_level": {"−1.5 to 0 eV": 1.5, "−0.3 to 0 eV": 0.78, "0 to 0.3 eV": 0.74, "0 to 1.5 eV": 0.77}, "shares_at_the_fermi_level_percent": {"Ti 3d": 31, "Mn 3d": 25, "Nb 4d": 24, "the rest": 19}, "states_at_the_fermi_level_per_eV_per_atom_of_its_element": {"Ti 3d": 0.89, "Nb 4d": 0.69, "Mn 3d": 0.7}}, "structure": {"cell": {"a": 3.04, "c": 9.662}, "sites": [["Ti", "2a", 0, 0, 0], ["Nb", "2a", 0, 0, 0.3039], ["Mn", "2a", 0, 0, 0.6517]], "relaxed_in": "r²SCAN", "starting_structure": "a guess, made by putting other elements into a known structure and scaling its cell"}, "ground_state": {"method": "r²SCAN", "program": "our DFT code", "energy_above_hull_meV_per_atom": 68, "magnetic_order": "none"}, "notes_on_the_results": {"notes": ["Within 1.5 eV of the Fermi level the density of states, per eV and atom and averaged over about 0.1 eV, is highest (2.40) at the lower end of that range. Within 1.5 eV of the Fermi level it is lowest (0.39) at +0.65 eV."]}, "run_times": {"this_property": ["Our DFT code, r²SCAN single point with density of states (3 atoms, 12×12×12 k-mesh, 23×23×23 k-mesh for the density of states): 47 s on 4 vCPUs (AMD EPYC)."]}}